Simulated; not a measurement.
{"film": "amorphous In–Ga–Zn oxide (In:Ga:Zn = 3:1:2)", "defect": "one F in place of an O", "series": "F atoms in place of O in amorphous In–Ga–Zn oxide (In:Ga:Zn = 3:1:2), from site to site", "method": "Plane-wave PAW DFT in our DFT code, at the one k-point (¼, ¼, ¼) and at the film's own fixed lattice. r²SCAN found the structures, with the middle of a smooth cutoff at 330 eV in the searches and then at 540 eV. HSE06, DD-PBE0 and HISS are single points at those structures, at 510 eV. DD-PBE0 has 1/ε∞ = 0.26 of exact exchange, by the film's calculated ε∞, and HISS is a double range-separated hybrid. An even number of electrons was relaxed without spin, and then tested for a lower magnetic state in r²SCAN, but not in the hybrids. \"HSE06, relaxed\" is no single point, but has each structure converged again in HSE06. At each charge DFT relaxed starting structures about the site. Where a first round of those gave a form of the wanted sort, with an even number of electrons, a learned potential proposed more. The lowest form of that sort was taken, which needn't be the lowest in the cell. Where hops were searched, it then settled, step by step, into any lower minimum that it reaches with its charge kept, either over less than 0.2 eV or, if that minimum is no hop away, by a way no higher than its lowest hop. The film wasn't annealed about it. At +1 it's the ion F⁻ at the chosen O's site, or within 2.5 Å of it. At −1, r²SCAN searched for a form that traps two further electrons on metals, of which one lies within 4.2 Å of that site or of the ion. Where there is none, or the level (+1/−1) lies over the conduction edge, it's a shallow donor as far as this search shows, and any such trap is at most metastable. Its starts had the ion at or beside its site, so that form and level are for an ion that has had no time to diffuse away. Parting into a neutral vacancy and a distant ion is often lower, and is estimated apart, where both were calculated. That adds the vacancy's formation energy to that of the added ion that is its cell's lowest in r²SCAN, with no interaction or barrier. Charge 0 wasn't searched, since all three traps of one electron that we tested gave it to the band in a larger cell. A hop moves the defect by over 1.5 Å, or changes which anions are bonded to each other. It keeps its charge all the way, and in r²SCAN has a barrier back of at least 0.15 eV. Ways on which the charge leaves for a band weren't aimed at, and don't count. A move of under 2.5 Å counts only if the ion both loses a metal and gains one. Changing places with an O was hardly searched. A hop may only cross the void that it's in, and leaving that can take several times as much, so the lowest doesn't show how mobile it is. Its hops were aimed at places between the film's atoms. Most leave its own site vacant, though an O may move in. Those by way of a second vacancy, which may be far lower, weren't searched. A hop's barrier is r²SCAN's highest saddle over the start, with no zero-point energy or correction for images. Where it has several, those within 0.1 eV of that one were tested too, and some lower ones, as where its prefactor is large. Its rate adds the waiting time over any of them that lengthens the wait by a quarter or more in some method. An untested one may still be the slowest. A rate is along that one way, and counts no time in any minimum but the start. A hop's end may fall further. A single hop may be undone, so these aren't the activation energies of diffusion. Climbing-image nudged elastic bands (NEBs) ran towards the likeliest neighbouring minima. A saddle was sought at each hump, and any that converged was relaxed down both sides, until saddles, or NEBs with no hump, joined the two ends, or a few rounds had run. The lowest hops found are given, with each sort of end in turn. Rates are from harmonic transition-state theory with quantum modes and no thermal expansion, times Skodje and Truhlar's tunnelling factor for a parabolic barrier. A prefactor is one saddle's rate divided by exp(−barrier/kT), so it includes the zero-point energy, which the barrier leaves out. Every method's rate has r²SCAN's prefactor, in which any other mode within 15 cm⁻¹ of zero counts as 15. The modes are the whole cell's, at the lower cutoff. Structures and charges are r²SCAN's. A way that was still unjoined after a few rounds of NEBs was dropped, unless those put it under every joined hop, in which case more were run. In, Ga and Zn count as bonded to O, F or N within 2.65, 2.35 and 2.5 Å, and to Cl within 0.35 more. Two anions are bonded within 2.1 Å, or 2.3 with Cl. A metal's count of O leaves out an added O₂. Its bond to O is broken or made if it passes that length by 0.15 Å on both sides.", "film's_making": "The film is modelled by 7 cubic, periodic and stoichiometric cells of 168 atoms, with no surface and no hydrogen of their own. A learned potential cooled each from a melt, at 10 K/ps from 1,900 to 700 K, at no pressure. 1 more of this film's cells was dropped for beginning to crystallise. r²SCAN relaxed the cells to zero pressure, though a cube keeps a shear stress of about 1 GPa, and aged them: it put a vacancy (neutral, and +2) or a proton at each O, or a hydride beside each metal atom, relaxed, undid that and relaxed again, and kept any form that was over 0.04 eV lower with no O–O or metal–metal bond. A wider search can still find lower ones. A sputtered or ALD film isn't made so, and its structure may differ.", "known_errors": "At 14 sites of seven such defects in two compositions, r²SCAN's search was repeated with about twice the starts and paths. Two, of F and Cl in an O's place, found lower starts and hadn't ended. Of the others' 14 lowest barriers, eight stayed within 0.05 eV, and six fell, by 3 to 23%, so a lower hop is often missed. Converged again in cells four times as large, in r²SCAN at the lower cutoff, 13 barriers moved by 0.06 eV (root mean square; 4% of their mean), and one of them by about 20%. Another, which moves 26 atoms, didn't converge there. At the same structures, 94 r²SCAN barriers, none of them O₂'s, differed in VASP by 0.05 eV (root mean square; 4% of their mean), and the oxide ion's by 9%. Against the RPA at the same structures, 131 barriers of F, Cl, N₂ and the oxide ion differed by 8% in r²SCAN, 4% in HSE06, 5% in DD-PBE0 and 14% in HISS (root mean squares, over their mean of 1.3 eV). These defects' prefactors weren't tested, and nor was the harmonic approximation.", "lab_check": "We know of no measured barrier or rate that is surely this defect's, so these values are unchecked.", "cell": {"atoms": "In36 Ga12 Zn24 O96", "side_Å": 12.93, "film's_density_g/cm³": 6.19}, "site": "cell 4, site 139 (InGaZn2), an O that was chosen at random, apart from its cell's others", "charges": [{"charge": "+1", "start": {"it_is": "a fluoride ion", "its_anions": [{"atom": "F", "its_metals_(and_how_many_O_each_has)": "Ga at 1.95 Å (4 O), In at 2.26 Å (4 O), Zn at 2.27 Å (3 O), Zn at 2.31 Å (3 O)", "Bader_charge_e": -0.8}]}, "search": "18 relaxations at neighbouring places, 16 NEBs and 12 saddles, some of which may be the same", "hops": [{"hop": "F moves to another place", "its_move_Å": 2.8, "its_metals": {"kept": "In", "lost": "GaZn2", "gained": "InZn"}, "from_its_site_at_the_start_and_the_end_Å": [0.1, 2.8], "an_O_ends_within_1_Å_of_where_it_was": false, "saddles_on_the_way": 4, "film's_change": {"furthest_move": "F by 2.80 Å", "move_over_0.5_Å": "1 F, 7 O, 1 In and 1 Zn", "bonds_broken": "2 In–O, 1 Ga–O and 2 Zn–O", "bonds_made": "4 In–O, 1 Ga–O and 2 Zn–O"}, "saddle": {"its_unstable_mode_moves_most": "F", "its_anions": [{"atom": "F", "its_metals_(and_how_many_O_each_has)": "In at 2.09 Å (5 O), In at 2.39 Å (5 O), Zn at 2.46 Å (4 O)", "Bader_charge_e": -0.8}], "atoms_within_3.5_Å_of_the_moving_F_xyz": "F 0.00 0.00 0.00; In 1.99 0.11 0.63; In -0.39 -2.35 -0.26; Zn -0.90 1.70 1.55; O -2.01 1.44 -0.11; O 1.70 -1.82 -0.35; Zn -1.81 0.38 -1.85; O 1.06 1.88 1.48; O -1.51 -1.67 1.65; O -1.46 -1.48 -1.91; Zn 0.93 2.88 -0.12; O 2.45 1.89 -0.82", "imaginary_wavenumber_cm⁻¹": 81}, "end": {"it_is": "a fluoride ion", "its_anions": [{"atom": "F", "its_metals_(and_how_many_O_each_has)": "In at 2.13 Å (5 O), Zn at 2.27 Å (4 O), In at 2.39 Å (6 O)", "Bader_charge_e": -0.8}]}, "end_over_the_start_eV": {"r²SCAN": 1.12, "HSE06": 1.04, "DD-PBE0": 1.03, "HISS": 0.88}, "barrier_eV": {"r²SCAN": 1.37, "HSE06": 1.23, "DD-PBE0": 1.22, "HISS": 1.04, "HSE06, relaxed": 1.21}, "barrier's_range_across_methods": {"eV": 0.33, "percent_of_their_mean": 27}, "repeats": [{"method": "Exact exchange with RPA correlation in our DFT code, on r²SCAN's orbitals, with a screening cutoff of 200 eV and at the same k-point and structures. The program warns of so coarse a mesh, but in one InGaZnO₄ cell a 2×2×2 one moved a level and two barriers of vacancies or H by under 0.01 eV (about 1% of a barrier).", "barrier_eV": 1.4}], "zero-point_change_eV": 0.05, "rates": {"100 °C": {"prefactor_THz": 3.7, "log10_of_the_rate_per_second": {"r²SCAN": -6.0, "HSE06": -4.1, "DD-PBE0": -3.9, "HISS": -1.5, "HSE06, relaxed": -3.8}, "range_in_decades": 4.4}, "250 °C": {"prefactor_THz": 5.2, "log10_of_the_rate_per_second": {"r²SCAN": -0.5, "HSE06": 0.8, "DD-PBE0": 0.9, "HISS": 2.7, "HSE06, relaxed": 1.0}, "range_in_decades": 3.2}, "400 °C": {"prefactor_THz": 6.1, "log10_of_the_rate_per_second": {"r²SCAN": 2.5, "HSE06": 3.6, "DD-PBE0": 3.6, "HISS": 5.0, "HSE06, relaxed": 3.7}, "range_in_decades": 2.5}}, "notes": ["At the end, relaxing in HSE06 led to another structure, with a move of 0.7 Å, so that has no value."]}], "barriers_of_the_other_hops_that_were_found,_in_r²SCAN_at_the_lower_cutoff_eV": [1.58, 2.06, 2.18, 3.29], "notes": ["The search also has a saddle that r²SCAN converged from a structure to which HSE06 had carried a higher one.", "r²SCAN's search also met a minimum 1.01 eV under the start, with the defect 3.5 Å away and 3 of the atoms moved by over 0.5 Å."]}], "note_on_the_runs": "A run of rough relaxations has up to four, with the time of all and the steps of the longest.", "run_times": ["rough r²SCAN relaxations of a search, in our DFT code, 5 runs (168 atoms): 589 to 1,280 s each on 4 vCPUs (AMD EPYC, AMD EPYC 9755, Intel Xeon).", "rough r²SCAN bands, with their saddles and descents, in our DFT code, 16 runs (168 atoms): 453 to 2,939 s each on 4 vCPUs (AMD EPYC, AMD EPYC 9755, Intel Xeon).", "r²SCAN saddle search and single point, in our DFT code, 2 runs (168 atoms): 280 to 350 s each on 8 vCPUs (AMD EPYC, AMD EPYC 9755).", "HSE06 saddle search and single point, in our DFT code, 2 runs (168 atoms): 33 to 82 s each on one H100.", "a rough r²SCAN saddle and its descents, in our DFT code (168 atoms): 1,557 s on 4 vCPUs (Intel Xeon).", "single points in HSE06, DD-PBE0, HISS, with the search for lower states, in our DFT code, 2 runs (168 atoms): 40 to 42 s each on one H100.", "r²SCAN relaxation and single point, in our DFT code (168 atoms): 299 s on 8 vCPUs (Intel Xeon).", "HSE06 relaxation and single point, in our DFT code (168 atoms): 25 s on one H100.", "the whole cell's rough r²SCAN force constants, by finite differences, in our DFT code (168 atoms): 15,781 s on 4 vCPUs (AMD EPYC).", "the whole cell's rough r²SCAN force constants, by finite differences, in our DFT code (168 atoms): 197 s on one H100.", "single point with r²SCAN, then the RPA, in our DFT code, 2 runs (168 atoms): 96 to 97 s each on one H100."]}